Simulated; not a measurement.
{"formula": "Nb3NiAl2N", "space_group": "Fd-3m", "property": "plasma frequency and Fermi velocity", "method": {"name": "r²SCAN", "program": "The DFT code and BoltzTraP2 26.3.1", "known_error": "In our tests on 28 metals, its plasma frequencies missed the measured ones by 13% in the median and were mostly too high, most of all in the magnets Fe and FeSn, at 1.7 and 2.6 times the measured."}, "notes": ["BoltzTraP2 interpolated the bands from 2456 irreducible k-points. The sums over the Fermi surface are at 300 K, without spin–orbit coupling. The plasma frequency is Drude's, unscreened. All electrons are taken to have one mean free path λ, which isn't calculated. Correlations that make electrons heavier are left out."], "values": {"plasma_frequency_eV": 1.7, "rms_fermi_velocity_1e5_m_per_s": 1.88, "resistivity_times_mean_free_path_1e-16_ohm_m2": 34.6}, "structure": {"origin_choice": 2, "cell": {"a": 11.55}, "sites": [["Nb", "48f", 0.4378, 0.125, 0.125], ["Ni", "16c", 0, 0, 0], ["Al", "32e", 0.2073, 0.2073, 0.2073], ["N", "16d", 0.5, 0.5, 0.5]], "relaxed_in": "r²SCAN", "starting_structure": "a guess, made by putting other elements into another crystal's structure, and relaxing or resizing it with learned potentials"}, "ground_state": {"method": "r²SCAN", "program": "dft", "energy_above_hull_meV_per_atom": 0, "magnetic_order": "none"}, "notes_on_the_results": {"notes": ["On their own k-mesh, these sums have 0.43 states per eV and atom at the Fermi level."]}, "run_times": {"this_property": ["r²SCAN single point with band energies, 17 runs (28 atoms, 5×5×5 k-mesh): from 7 s (bands at 16 k-points) to 1.7 min (bands at 614 k-points) on 16 vCPUs, summing to 11 min.", "BoltzTraP2, band interpolation and Boltzmann transport, 7 runs (28 atoms, 10 bands): from 5 s (16 irreducible k-points) to 2.6 min (2,456 irreducible k-points) on 4 vCPUs (AMD EPYC), summing to 3.6 min.", "Together these used 3.2 vCPU-hours."]}}